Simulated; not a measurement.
{"what": "One H atom of 5 eV hits bare Si(100), with buckled dimers (p(2×2)), along the normal, as an ion from a plasma would", "aimed_at": "point 1 of an evenly scattered sequence", "series": "Other records change one of the energy, the projectile, the angle, the aim and the surface.", "method": "Born–Oppenheimer dynamics on r²SCAN forces from plane-wave PAW DFT in VASP, at a cutoff of 400 eV, with the PAW files Si_GW and H_GW, the Γ point, Gaussian smearing of 0.08 eV and no dipole correction. Our script moved the atoms by velocity Verlet, with a varying time step. The slab was relaxed in r²SCAN, to forces of 0.04 eV/Å, and starts at rest, with no thermal or zero-point motion. The H arrives as a neutral atom with 5 eV far from the surface, and stands for an ion that has been neutralised on its way in. It starts spin-polarised, and the total spin is free to change. The atoms at the slab's back are on weak springs, with friction and a mass of at least 16 daltons, so that they take up the shock as a deep solid would. Atoms over 6.1 Å to the side of the first contact have a weaker friction, which takes up what would have spread sideways, unless the projectile has touched them or they're off their sites. Spin-polarised states are tried as atoms come loose. They're also tried every 70 steps while a bond is broken. If a trial's state is lower, and the atom or group that gains the moment is loose, that gets the difference back as motion, having been pulled back by too high a state. Otherwise the difference is lost. Whatever comes clear of the slab is taken out of the cell, and its energy is corrected for the rest of its way by calculating it and the slab apart. The run ends 60 fs after the last atom had 1 eV or was on its way out, or at a limit of time or steps. It goes on for up to 510 fs after the hardest collision while a halogen, or a projectile heavier than He, is driven in and most of the energy is potential, since it may then rebound. If a bond has changed, an atom other than H is over 2 Å from its place, or the slab has gained or lost an atom, it's then relaxed with its back held, which is a sudden quench. Any fall to another spin state that VASP made by itself, between trials, counts in the total's error.", "surface": "The slab was cut from the bulk crystal, with 7 atomic layers and an H-capped back. The lowest 2 layers and their H are held. The p(2×2) buckling stands in for the real face's closely related c(4×2). For this impact it was repeated sideways, to 2 times the area and thickened by 2.7 Å of its crystal. The cell is Si₁₄₄H₃₂, over 236 Å², and 11.9 Å thick. Here only 64 atoms count as its back, and the rest are free.", "known_errors": "This is one trajectory, and no yield or mean. The first collision changes smoothly with the aim and the energy, but what leaves and what damage stays can change wholly with a shift of a few tenths of an Å, as a real surface's vibrations would bring. The surface is undamaged, where one under a plasma is soon disordered. The electrons stay in their ground state, so an ion's neutralisation energy and any heating of the electrons are left out. Along the part of its path that lies no more than 1 Å outside the slab, Lindhard and Scharff's formula puts the projectile's loss to them at 2.1 eV (41% of its energy), which is only a rough guide for so slow an atom. The usual cells' sizes and frictions were tested with the learned potential NEP89 and a ZBL repulsion, on 780 impacts of Ar at 25 to 75 eV on 13 surfaces, against cells of about 800 to 1,500 atoms, which for the amorphous ones were wider but no deeper. The projectile's fate was the same in 97%, and the energy that it kept differed by a mean 0.4% of the impact's. Where either cell lost an atom off its top, both lost as many in about 70%. The counts of broken bonds differed by 28% of their mean. This sort of impact hasn't been checked against measurements.", "depths": "Depths count down from the host's top, which is the highest atom of its own elements in the slab at rest, outside any loose molecule, and are negative above that. Bonds are judged by distance.", "first_atoms_near_the_line_of_flight_in_r²SCAN": [{"atom": "Si", "depth_Å": 0.0, "off_the_line_by_Å": 1.79, "bonded_to": "3 Si", "its_shortest_bond_Å": 2.32}, {"atom": "Si", "depth_Å": 1.43, "off_the_line_by_Å": 0.84, "bonded_to": "4 Si", "its_shortest_bond_Å": 2.33}, {"atom": "Si", "depth_Å": 2.67, "off_the_line_by_Å": 1.49, "bonded_to": "4 Si", "its_shortest_bond_Å": 2.38}, {"atom": "Si", "depth_Å": 4.08, "off_the_line_by_Å": 1.92, "bonded_to": "4 Si", "its_shortest_bond_Å": 2.37}], "outcome_in_r²SCAN": "The H goes right through the slab, and keeps 2.36 eV (47.3% of its energy). Nothing else leaves within 167 fs. No bond is left broken or new.", "the_trajectory_in_r²SCAN": {"fs": 167, "steps": 329, "its_closest_approaches_Å": {"H": 1.43, "Si": 1.02}, "what_came_clear": [{"what": "H", "through": "the back", "clear_after_fs": 107, "kinetic_energy_far_away_eV": 2.36, "degrees_from_the_normal": 21, "turned_by_degrees": 21, "cost_of_the_rest_of_its_way_when_taken_out_eV": 0.01}], "greatest_kinetic_energy_of_one_of_the_slab's_atoms_eV": {"Si": {"in_the_trajectory": 0.68, "from_a_head-on_collision_of_two_free_atoms": 0.67}}, "where_the_energy_is_at_the_end_eV": {"the_motion_of_all_that_left": 2.37, "the_motion_of_all_that_stayed": 1.01, "potential_energy": 1.0, "taken_up_by_friction": 0.43, "lost_by_the_total's_error": 0.19}, "some_steps": {"columns": ["fs", "the projectile's depth, Å", "its kinetic energy, eV", "its nearest atom, Å", "the slab's kinetic energy, eV", "the potential energy, eV"], "rows": [[0.3, -2.51, 5.13, "Si 3.08", 0.0, -0.13], [2.3, -1.88, 5.35, "Si 2.59", 0.0, -0.35], [4.2, -1.25, 5.78, "Si 2.15", 0.0, -0.78], [6.1, -0.62, 6.38, "Si 1.77", 0.01, -1.4], [7.9, -0.01, 6.29, "Si 1.49", 0.02, -1.32], [9.8, 0.59, 5.07, "Si 1.30", 0.04, -0.13], [11.8, 1.14, 5.17, "Si 1.31", 0.21, -0.4], [13.8, 1.59, 5.79, "Si 1.74", 0.28, -1.09], [29.5, 4.89, 0.24, "Si 1.02", 0.27, 4.5], [31.3, 4.72, 4.13, "Si 1.37", 0.74, 0.06], [54.0, 6.81, 3.28, "Si 1.48", 1.18, 0.43], [78.0, 9.77, 2.86, "Si 1.85", 0.87, 1.06], [104.1, 14.57, 2.39, "H 2.71", 1.13, 1.12], [146.2, null, null, null, 0.95, 1.16]]}}, "the_hardest_collision": {"about": "The step with the greatest force on the projectile, before anything had left. Its potential energy counts from the slab at rest and the projectile far away, and is a single point in each method on r²SCAN's structures. ", "fs": 29.5, "depth_Å": 4.89, "nearest_atom": "Si", "distance_Å": 1.02, "r²SCAN_force_eV_per_Å": 25.9, "the_projectile's_kinetic_energy_eV": 0.24, "potential_energy_eV": {"r²SCAN": 4.51, "r²SCAN+rVV10": 4.47, "PBEsol": 4.23, "RPBE": 4.65}, "the_methods'_spread": "0.42 eV, which is 8% of the impact's energy"}, "starting_structure": {"about": "36 atoms at and beneath the first contact, relaxed in r²SCAN. All places are in Cartesian Å, with x and y from the aim, and z from the host's top. The line of flight crosses x = y = 0 at z = 1.99.", "cell": [[10.872, 10.872, 0.0], [-10.872, 10.872, 0.0], [0.0, 0.0, 25.9]], "r²SCAN_gap_on_these_k-points_eV": 0.43, "atoms": ["Si -1.78 -0.08 0.00", "Si -0.88 4.45 -0.01", "Si 4.55 -0.98 -0.01", "Si -4.76 -2.54 -0.70", "Si 0.69 2.89 -0.71", "Si 2.09 -3.95 -0.71", "Si -3.34 1.48 -0.71", "Si -0.12 0.83 -1.43", "Si -2.70 -1.73 -1.43", "Si 2.74 3.70 -1.44", "Si 2.91 -1.90 -1.45", "Si -2.53 3.54 -1.45", "Si 0.04 -4.76 -1.45", "Si -5.40 0.67 -1.45", "Si 5.47 0.67 -1.45", "Si -1.33 -3.25 -2.67", "Si 1.39 -0.53 -2.67", "Si 4.11 2.19 -2.68", "Si -1.32 2.18 -2.98", "Si -4.04 -0.53 -2.98", "Si 1.39 4.90 -2.98", "Si 4.11 -3.25 -2.98", "Si 0.05 -1.92 -4.08", "Si 2.73 0.85 -4.08", "Si -2.71 -4.59 -4.08", "Si -2.66 0.81 -4.31", "Si 0.01 3.57 -4.31", "Si 2.77 -4.63 -4.31", "Si -1.27 -0.59 -5.55", "Si 1.41 2.17 -5.55", "Si 1.37 -3.23 -5.55", "Si 4.05 -0.48 -5.55", "Si -4.06 2.20 -5.55", "Si 0.05 0.81 -6.90", "Si -2.65 -1.92 -6.90", "Si 2.73 -1.87 -6.91"]}, "run_times": ["r²SCAN relaxation in VASP (176 atoms): 1,310 s on 32 vCPUs (Intel Xeon).", "single points of a free atom or molecule in VASP, in several spin states (r²SCAN) (1 atoms): 30 s on 16 vCPUs (AMD EPYC).", "a leg of a r²SCAN trajectory in VASP, 7 runs (177 atoms): 4,456 to 7,495 s each on 32 vCPUs (AMD EPYC, Intel Xeon).", "single points in VASP (r²SCAN, r²SCAN+rVV10, PBEsol, RPBE), 2 runs (176 to 177 atoms): 286 to 1,256 s each on 32 vCPUs (AMD EPYC).", "single points of a free atom or molecule in VASP, in several spin states (r²SCAN, r²SCAN+rVV10, PBEsol, RPBE) (1 atoms): 65 s on 16 vCPUs (AMD EPYC).", "r²SCAN single point in VASP, with Bader's charges by critic2 (176 atoms): 283 s on 32 vCPUs (AMD EPYC)."]}